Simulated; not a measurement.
{"material": "R-3m Bi(0001) on Pnma Bi₂S₃(100)", "family": "metals on semiconductors and insulators", "design": {"substrate": "Bi2S3", "film": "Bi", "fit": 1}, "method": "One abrupt interface between two stoichiometric slabs in vacuum, at 0 K, with the film strained to the substrate. Indices are on the axes of each space group's standard setting. Each crystal was relaxed beforehand in r²SCAN+rVV10 in VASP. The learned potential PET-MAD ranked its faces and endings, and with D3 chose the arrangement, and but for magnetic metals and some other magnets set the film's thinning and inner displacements and each slab's far face, which DFT holds as they are. r²SCAN+rVV10 in our DFT code (PAW, 480 eV, dipole correction) relaxed up to 6 Å on each side of the interface, and the same atoms of each slab alone, for up to three pairs of endings. The values are those of the pair with the highest work of separation less the cost of its two cuts, which is the potential's. Band edges are those of the unstrained bulk crystals in HSE06, plus any spin–orbit shift, lined up by the atoms' potentials in each slab's middle, and followed to the interface along any field there. The spin–orbit shifts of Bi₂S₃ are HSE06's own, on that build. They're how far the whole zone's edges move, against the mean potential, when the coupling is turned on.", "check_against_measurements": {"summary": "The barriers were compared with published measurements on 249 pairs, whatever face was measured and with a pair's two barriers related by its measured gap, and were 0.45 eV off for electrons and 0.53 for holes (root mean square), with the largest misses on wide gaps. Their differences between two substrates under one metal beat predicting none, though for electrons only narrowly without the gaps of over 5 eV, but those between two metals on one substrate didn't: they were 0.44 eV off against 0.38, though 70% of those measured at 0.2 eV or more had the right sign. The works were compared with those of 62 pairs, mostly from liquid drops on ceramics or glass and then raised by 28% (the median by which the solid metals' calculated surface energies exceed their liquids' measured surface tensions), and were 0.76 J/m² too high on average, most of all on nitrides, SiC and diamond, and their differences were worse than predicting none (1.04 against 0.54 J/m²). The dipole is unchecked. Where two metals' barriers were calculated to differ by 0.65 eV or more, the measured difference was typically a third of that, so a ranking of metals is the calculation's, and may not hold in real contacts. The 25 electron barriers that were calculated at 0.6 eV or less, with 1.5 eV or more for holes, were 0.5 eV too low on average. About a fifth of the library was added after this comparison: most of its magnets, ordered alloys and semimetals, every crystal of over 24 atoms, and those with Pr, Nd or a noble gas. Eleven electron barriers with those metals, seven of them Cr's, were then 0.77 eV off, or 0.43 without Cr on BN, which was 2.2 eV too low. Three more were stopped unfinished.", "properties": {"electron barrier": {"bar": "missed, with an error in a change of substrate of 0.63 eV, against a bar of 0.40 and 1.31 for predicting no change", "least_change_taken_as_resolved": "0.65 eV"}, "hole barrier": {"bar": "missed, with an error in a change of substrate of 0.80 eV, against a bar of 0.40 and 1.71 for predicting no change", "least_change_taken_as_resolved": "0.8 eV"}}, "failed": {"a barrier's change between two metals on one substrate": "an error of 0.44 eV, against a bar of 0.40 and 0.38 for predicting no change", "work of separation": "an error in a change of 1.04 J/m², against a bar of 0.45 and 0.54 for predicting no change"}}, "known_limit": "Against measurements of liquid metals on crystals with a gap, this method's works of separation did worse than predicting no change. They are those of ideal, clean faces, and can be many times the measured ones, above all on diamond, SiC and nitrides.", "warnings": ["Nothing tests how far the two crystals would react in time, or whether this interface could be grown. Other faces, endings or oxygen contents can give very different values."], "caution": "Some of these results are doubtful; see the notes after them.", "substrate": {"formula": "Bi2S3", "space_group": "Pnma", "lattice_lengths_A": [11.379, 3.986, 11.102], "face": "(100)", "cells_in_the_ending": 1, "outer_planes_before_relaxing": "S, Bi at 0.6 Å, S at 1.0 Å, S at 1.9 Å", "on_the_relaxed_bare_face": "each element's outermost atom lies at a depth of 0.0 Å for S and 0.8 Å for Bi", "hse06_gap_eV": 1.47, "r2scan_rvv10_gap_without_spin_orbit_coupling_eV": 1.64, "spin_orbit_coupling_included": true, "bare_ionisation_energy_eV": 6.12, "bare_electron_affinity_eV": 4.66}, "film": {"formula": "Bi", "space_group": "R-3m", "lattice_lengths_A": [4.524, 4.524, 12.052], "face": "(0001)", "cells_in_the_ending": 1, "outer_planes_before_relaxing": "Bi, Bi at 1.6 Å", "note": "The lattice lengths are the unstrained crystal's, and the bare levels the strained film's.", "bare_work_function_eV": 4.06}, "fit": "5 cells of Bi(0001) on 2 of Bi₂S₃(100), with [10-10] along [010], in 88.5 Å² and 110 atoms; the film is strained by +1.8% and −1.8% in the plane and +0.4% along its normal", "values": {"electron_barrier_eV": null, "hole_barrier_eV": null, "work_of_separation_J_per_m2": 0.31, "shortest_distance_across_A": 3.37, "interface_dipole_eV": null}, "standard_errors": {"electron_barrier_eV": null, "hole_barrier_eV": null, "interface_dipole_eV": null}, "definitions": {"electron_barrier_eV": "The substrate's conduction edge less the Fermi level.", "hole_barrier_eV": "The Fermi level less the substrate's valence edge.", "work_of_separation_J_per_m2": "The energy to part the interface into two relaxed slabs, with the film still strained.", "shortest_distance_across_A": "The shortest distance between an atom of the substrate and one of the film.", "interface_dipole_eV": "How far joining raises the film's levels against the substrate's, from where a common vacuum level puts them.", "standard_errors": "Rough allowances for tied endings, a field in a slab, charge in r²SCAN's bands or a semimetal's gap on the k-mesh. They aren't statistical, and leave out the method's own error."}, "search": ["the learned potential PET-MAD, with D3's dispersion, relaxed 32 placings, and has a work of separation of 0.34 J/m² for this one", "Bi₂S₃ ends, before relaxing and in one cell of its face, in S, Bi at 0.6 Å, S at 1.0 Å, S at 1.9 Å", "Bi ends, before relaxing and in one cell of its face, in Bi, Bi at 1.6 Å"], "other_endings": [], "bonding": "shortest distance across 3.37 Å (Bi–S, the film's atom first); contacts within 1.17 times their covalent radii and 0.7 Å of both atoms' shortest: Bi–Bi 1.1 per nm² at 3.43 Å", "structure": {"cell_A": [[-7.972, 0.0, 0.0], [-3.986, -11.102, 0.0], [0.0, 0.0, 48.0]], "symbols": "S Bi S S Bi Bi S S Bi S S Bi S S Bi Bi S S Bi S S Bi S S Bi Bi S S Bi S S Bi S S Bi Bi S S Bi S S Bi S S Bi Bi S S Bi S S Bi S S Bi Bi S S Bi S S Bi S S Bi Bi S S Bi S S Bi S S Bi Bi S S Bi S Bi Bi Bi Bi Bi Bi Bi Bi Bi Bi Bi Bi Bi Bi Bi Bi Bi Bi Bi Bi Bi Bi Bi Bi Bi Bi Bi Bi Bi Bi", "substrate_atoms": 80, "positions_from_the_learned_potential_A": [[-6.98, -8.99, 6.79], [-4.99, -10.62, 7.55], [-4.99, -6.05, 7.75], [-6.98, -1.44, 8.77], [-6.99, -7.26, 8.96], [-4.99, -3.55, 9.54], [-4.99, -9.64, 9.89], [-6.98, -4.91, 10.72], [-6.98, -0.29, 11.12], [-4.99, -2.1, 11.77], [-6.98, -7.69, 12.58], [-4.98, -5.91, 13.2], [-4.98, -10.47, 13.63], [-6.98, -4.12, 14.46], [-6.98, -9.17, 14.85], [-4.98, -1.94, 15.19], [-4.98, -6.98, 15.58], [-6.98, -0.63, 16.41], [-6.98, -5.19, 16.85], [-4.98, -3.41, 17.46], [-6.98, -8.96, 18.27], [-4.98, -10.74, 18.88], [-4.98, -6.18, 19.32], [-6.98, -1.43, 20.15], [-6.98, -7.49, 20.54], [-4.98, -3.62, 20.88], [-4.98, -9.67, 21.27], [-6.98, -4.92, 22.1], [-6.98, -0.36, 22.54], [-4.98, -2.14, 23.15], [-6.91, -7.64, 23.98], [-4.89, -5.8, 24.56], [-4.91, -10.44, 25.04], [-6.91, -4.04, 25.78], [-6.92, -9.08, 26.19], [-4.94, -1.74, 26.7], [-4.93, -6.96, 26.96], [-6.92, -0.52, 27.99], [-6.92, -5.15, 28.12], [-4.92, -3.46, 28.87], [-10.97, -8.99, 6.79], [-8.98, -10.62, 7.55], [-8.98, -6.05, 7.75], [-3.0, -1.44, 8.77], [-3.0, -7.26, 8.96], [-8.97, -3.55, 9.54], [-8.98, -9.64, 9.89], [-3.0, -4.91, 10.72], [-3.0, -0.29, 11.12], [-1.0, -2.1, 11.77], [-2.99, -7.69, 12.58], [-8.97, -5.91, 13.2], [-8.97, -10.47, 13.63], [-2.99, -4.12, 14.46], [-10.96, -9.17, 14.85], [-1.0, -1.94, 15.19], [-8.97, -6.98, 15.58], [-2.99, -0.63, 16.41], [-2.99, -5.19, 16.85], [-8.97, -3.41, 17.46], [-10.96, -8.96, 18.27], [-8.97, -10.74, 18.88], [-8.97, -6.18, 19.32], [-2.99, -1.43, 20.15], [-2.99, -7.49, 20.54], [-8.97, -3.62, 20.88], [-8.97, -9.67, 21.27], [-2.99, -4.92, 22.1], [-2.99, -0.36, 22.54], [-1.0, -2.14, 23.15], [-2.93, -7.63, 24.0], [-8.88, -5.8, 24.56], [-8.92, -10.44, 25.04], [-2.93, -4.05, 25.79], [-10.9, -9.09, 26.23], [-0.92, -1.74, 26.71], [-8.89, -6.96, 26.97], [-2.93, -0.52, 27.94], [-2.93, -5.14, 28.14], [-8.9, -3.47, 28.88], [-8.04, -4.56, 41.21], [-9.4, -6.78, 39.61], [-6.81, -6.79, 37.06], [-8.17, -4.57, 35.48], [-5.51, -9.04, 32.87], [-6.93, -6.76, 31.41], [-4.05, -6.78, 41.21], [-5.41, -9.0, 39.61], [-10.8, -9.01, 37.06], [-4.18, -6.79, 35.47], [-5.52, -0.1, 32.89], [-10.86, -9.0, 31.27], [-0.07, -0.12, 41.21], [-1.43, -2.33, 39.61], [-6.81, -2.35, 37.06], [-0.2, -0.12, 35.47], [-5.65, -4.53, 33.03], [-6.94, -2.32, 31.34], [-8.04, -9.0, 41.21], [-5.41, -0.11, 39.61], [-2.83, -0.13, 37.06], [-8.17, -9.01, 35.47], [-1.57, -2.29, 33.0], [-2.9, -0.16, 31.27], [-4.05, -2.34, 41.21], [-5.41, -4.56, 39.61], [-2.83, -4.57, 37.06], [-4.18, -2.34, 35.48], [-9.54, -6.87, 33.01], [-2.96, -4.58, 31.58]], "relaxed_positions_A": [[-6.98, -8.99, 6.79], [-4.99, -10.62, 7.55], [-4.99, -6.05, 7.75], [-6.98, -1.44, 8.77], [-6.99, -7.26, 8.96], [-4.99, -3.55, 9.54], [-4.99, -9.64, 9.89], [-6.98, -4.91, 10.72], [-6.98, -0.29, 11.12], [-4.99, -2.1, 11.77], [-6.98, -7.69, 12.58], [-4.98, -5.91, 13.2], [-4.98, -10.47, 13.63], [-6.98, -4.12, 14.46], [-6.98, -9.17, 14.85], [-4.98, -1.94, 15.19], [-4.98, -6.98, 15.58], [-6.98, -0.63, 16.41], [-6.98, -5.19, 16.85], [-4.98, -3.41, 17.46], [-6.98, -8.96, 18.27], [-4.98, -10.74, 18.88], [-4.98, -6.18, 19.32], [-6.98, -1.43, 20.15], [-6.98, -7.49, 20.54], [-4.98, -3.62, 20.88], [-4.98, -9.67, 21.27], [-6.98, -4.92, 22.1], [-6.98, -0.36, 22.54], [-4.98, -2.14, 23.15], [-6.92, -7.64, 23.95], [-4.9, -5.82, 24.6], [-4.91, -10.45, 25.01], [-6.92, -4.07, 25.79], [-6.92, -9.09, 26.16], [-4.94, -1.76, 26.69], [-4.94, -6.99, 26.98], [-6.92, -0.52, 27.96], [-6.91, -5.13, 28.15], [-4.91, -3.42, 28.88], [-10.97, -8.99, 6.79], [-8.98, -10.62, 7.55], [-8.98, -6.05, 7.75], [-3.0, -1.44, 8.77], [-3.0, -7.26, 8.96], [-8.97, -3.55, 9.54], [-8.98, -9.64, 9.89], [-3.0, -4.91, 10.72], [-3.0, -0.29, 11.12], [-1.0, -2.1, 11.77], [-2.99, -7.69, 12.58], [-8.97, -5.91, 13.2], [-8.97, -10.47, 13.63], [-2.99, -4.12, 14.46], [-10.96, -9.17, 14.85], [-1.0, -1.94, 15.19], [-8.97, -6.98, 15.58], [-2.99, -0.63, 16.41], [-2.99, -5.19, 16.85], [-8.97, -3.41, 17.46], [-10.96, -8.96, 18.27], [-8.97, -10.74, 18.88], [-8.97, -6.18, 19.32], [-2.99, -1.43, 20.15], [-2.99, -7.49, 20.54], [-8.97, -3.62, 20.88], [-8.97, -9.67, 21.27], [-2.99, -4.92, 22.1], [-2.99, -0.36, 22.54], [-1.0, -2.14, 23.15], [-2.93, -7.64, 23.98], [-8.9, -5.82, 24.6], [-8.93, -10.45, 25.01], [-2.93, -4.07, 25.8], [-10.91, -9.11, 26.2], [-0.93, -1.76, 26.69], [-8.89, -6.98, 26.98], [-2.93, -0.53, 27.9], [-2.93, -5.12, 28.2], [-8.92, -3.44, 28.88], [-8.07, -4.54, 41.2], [-9.43, -6.76, 39.6], [-6.84, -6.77, 37.05], [-8.2, -4.55, 35.45], [-5.51, -9.03, 32.92], [-6.92, -6.78, 31.39], [-4.09, -6.76, 41.2], [-5.44, -8.98, 39.6], [-10.83, -8.99, 37.05], [-4.21, -6.77, 35.44], [-5.53, -0.08, 32.94], [-10.87, -8.99, 31.27], [-0.1, -0.1, 41.2], [-1.46, -2.32, 39.6], [-6.84, -2.33, 37.05], [-0.22, -0.11, 35.44], [-5.65, -4.54, 33.04], [-6.91, -2.3, 31.35], [-8.07, -8.98, 41.2], [-5.44, -0.1, 39.6], [-2.86, -0.11, 37.05], [-8.19, -9.0, 35.45], [-1.56, -2.27, 33.02], [-2.91, -0.13, 31.3], [-4.09, -2.32, 41.2], [-5.44, -4.54, 39.6], [-2.86, -4.55, 37.05], [-4.21, -2.33, 35.44], [-9.55, -6.88, 33.03], [-2.94, -4.59, 31.58]], "largest_force_eV_per_A": 0.013}, "notes_on_the_results": {"warnings": ["The comparison with measurements had no search of the whole zone, and took every spin–orbit shift from r²SCAN, so it doesn't test how the edges of Bi₂S₃ are found here."], "why_null": "Values of electron_barrier_eV, hole_barrier_eV and interface_dipole_eV that aren't known to be sound are left out."}, "run_times": ["structure search with the learned potential PET-MAD and D3 (110 atoms): 190 s on 16 vCPUs (AMD EPYC).", "r²SCAN+rVV10 potentials and edges of a bulk crystal in our DFT code (20 atoms): 10 s on 16 vCPUs (Intel Xeon).", "HSE06 band edges of a bulk crystal in our DFT code (20 atoms): 10 s on 60 vCPUs (AMD EPYC).", "r²SCAN+rVV10 relaxation of a slab in our DFT code, 3 runs (30 to 110 atoms): 39 to 168 s each on 16 vCPUs (AMD EPYC).", "r²SCAN+rVV10 single point of a slab in our DFT code, 3 runs (30 to 110 atoms): 60 to 220 s each on 16 vCPUs (AMD EPYC, Intel Xeon).", "HSE06 band edges of Bi₂S₃, at listed points and over the zone, in our DFT code (20 atoms): 26 s on 16 vCPUs (AMD EPYC).", "HSE06 band edges of Bi₂S₃ over the zone, without and with spin–orbit coupling, each started from r²SCAN, in our DFT code (20 atoms): 191 s on 16 vCPUs (Intel Xeon)."]}